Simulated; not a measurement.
{"material": "Pm-3m YMg(110) on Ia-3 Y₂O₃(110)", "family": "metals on semiconductors and insulators", "design": {"substrate": "Y2O3", "film": "YMg", "fit": 1}, "method": "One abrupt interface between two stoichiometric slabs in vacuum, at 0 K, with the film strained to the substrate. Indices are on the axes of each space group's standard setting. Each crystal was relaxed beforehand in r²SCAN+rVV10 in VASP. The learned potential PET-MAD ranked its faces and endings, and with D3 chose the arrangement, and but for magnetic metals and some other magnets set the film's thinning and inner displacements and each slab's far face, which DFT holds as they are. r²SCAN+rVV10 in our DFT code (PAW, 480 eV, dipole correction) relaxed up to 6 Å on each side of the interface, and the same atoms of each slab alone, for up to three pairs of endings. The values are those of the pair with the highest work of separation less the cost of its two cuts, which is the potential's less what the bare slabs gain in DFT. Band edges are those of the unstrained bulk crystals in HSE06, plus any spin–orbit shift from r²SCAN in VASP, lined up by the atoms' potentials in each slab's middle, and followed to the interface along any field there.", "check_against_measurements": {"summary": "The barriers were compared with published measurements on 249 pairs, whatever face was measured and with a pair's two barriers related by its measured gap, and were 0.45 eV off for electrons and 0.53 for holes (root mean square), with the largest misses on wide gaps. Their differences between two substrates under one metal beat predicting none, though for electrons only narrowly without the gaps of over 5 eV, but those between two metals on one substrate didn't: they were 0.44 eV off against 0.38, though 70% of those measured at 0.2 eV or more had the right sign. The works were compared with those of 62 pairs, mostly from liquid drops on ceramics or glass and then raised by 28% (the median by which the solid metals' calculated surface energies exceed their liquids' measured surface tensions), and were 0.76 J/m² too high on average, most of all on nitrides, SiC and diamond, and their differences were worse than predicting none (1.04 against 0.54 J/m²). The dipole is unchecked. Where two metals' barriers were calculated to differ by 0.65 eV or more, the measured difference was typically a third of that, so a ranking of metals is the calculation's, and may not hold in real contacts. The 25 electron barriers that were calculated at 0.6 eV or less, with 1.5 eV or more for holes, were 0.5 eV too low on average. About a fifth of the library was added after this comparison: most of its magnets, ordered alloys and semimetals, every crystal of over 24 atoms, and those with Pr, Nd or a noble gas. Eleven electron barriers with those metals, seven of them Cr's, were then 0.77 eV off, or 0.43 without Cr on BN, which was 2.2 eV too low. Three more were stopped unfinished.", "properties": {"electron barrier": {"bar": "missed, with an error in a change of substrate of 0.63 eV, against a bar of 0.40 and 1.31 for predicting no change", "least_change_taken_as_resolved": "0.65 eV"}, "hole barrier": {"bar": "missed, with an error in a change of substrate of 0.80 eV, against a bar of 0.40 and 1.71 for predicting no change", "least_change_taken_as_resolved": "0.8 eV"}}, "failed": {"a barrier's change between two metals on one substrate": "an error of 0.44 eV, against a bar of 0.40 and 0.38 for predicting no change", "work of separation": "an error in a change of 1.04 J/m², against a bar of 0.45 and 0.54 for predicting no change"}}, "known_limit": "Against measurements of liquid metals on crystals with a gap, this method's works of separation did worse than predicting no change. They are those of ideal, clean faces, and can be many times the measured ones, above all on diamond, SiC and nitrides.", "warnings": ["Only those faces of Y₂O₃ that have small cells were tried, so it may have one of lower energy.", "Nothing tests how far the two crystals would react in time, or whether this interface could be grown. Other faces, endings or oxygen contents can give very different values."], "caution": "Some of these results are doubtful; see the notes after them.", "substrate": {"formula": "Y2O3", "space_group": "Ia-3", "lattice_lengths_A": [10.585, 10.585, 10.585], "face": "(110)", "cells_in_the_ending": 1, "outer_planes_before_relaxing": "Y₃O₃, YO₃ at 0.4 Å, YO₃ at 1.9 Å, Y₃O₂ at 2.2 Å", "on_the_relaxed_bare_face": "each element's outermost atom lies at a depth of 0.0 Å for O and 0.1 Å for Y", "hse06_gap_eV": 5.68, "r2scan_rvv10_gap_without_spin_orbit_coupling_eV": 4.61, "spin_orbit_coupling_included": true, "bare_ionisation_energy_eV": 5.92, "bare_electron_affinity_eV": 0.25}, "film": {"formula": "YMg", "space_group": "Pm-3m", "lattice_lengths_A": [3.802, 3.802, 3.802], "face": "(110)", "cells_in_the_ending": 1, "outer_planes_before_relaxing": "YMg, YMg at 2.7 Å", "on_the_relaxed_bare_face": "each element's outermost atom lies at a depth of 0.0 Å for Mg and 0.2 Å for Y", "note": "The lattice lengths are the unstrained crystal's, and the bare levels the strained film's.", "bare_work_function_eV": 3.76}, "fit": "4 cells of YMg(110) on 1 of Y₂O₃(110), with [1-1-2] along [1-1-1], in 79.2 Å² and 140 atoms; the film is strained by −1.6% and −1.6% in the plane and +0.7% along its normal", "values": {"electron_barrier_eV": 0.91, "hole_barrier_eV": 4.77, "work_of_separation_J_per_m2": 1.92, "shortest_distance_across_A": 2.16, "interface_dipole_eV": 2.61}, "standard_errors": {"work_of_separation_J_per_m2": 0.01, "electron_barrier_eV": 0.01, "hole_barrier_eV": 0.01, "interface_dipole_eV": 0.07}, "definitions": {"electron_barrier_eV": "The substrate's conduction edge less the Fermi level.", "hole_barrier_eV": "The Fermi level less the substrate's valence edge.", "work_of_separation_J_per_m2": "The energy to part the interface into two relaxed slabs, with the film still strained.", "shortest_distance_across_A": "The shortest distance between an atom of the substrate and one of the film.", "interface_dipole_eV": "How far joining raises the film's levels against the substrate's, from where a common vacuum level puts them.", "standard_errors": "Rough allowances for tied endings, a field in a slab, charge in r²SCAN's bands or a semimetal's gap on the k-mesh. They aren't statistical, and leave out the method's own error."}, "search": ["the learned potential PET-MAD, with D3's dispersion, relaxed 32 placings of 2 pairs of endings, and has a work of separation of 1.99 J/m² for this one", "Y₂O₃ ends, before relaxing and in one cell of its face, in Y₃O₃, YO₃ at 0.4 Å, YO₃ at 1.9 Å, Y₃O₂ at 2.2 Å", "YMg ends, before relaxing and in one cell of its face, in YMg, YMg at 2.7 Å"], "other_endings": ["in the same DFT with Y₂O₃ ending in YO₃, Y₃O₂ at 0.4 Å, O at 0.6 Å, Y₃O₃ at 2.1 Å, which ranks 0.02 J/m² behind: electron barrier 0.88 eV, hole barrier 4.79 eV, dipole +2.46 eV and work of separation 1.91 J/m², with a bare ionisation energy of 6.10 eV for Y₂O₃ and Y–O nearest across (its joined cell's furthest atom, of Y, moved 1.18 Å; less sure, for a field in a slab and a slab that may have changed form)", "another pair of endings ties with the first, in this ranking or in the potential's alone, so its values could have come first"], "bonding": "shortest distance across 2.16 Å (Y–O, the film's atom first); contacts within 1.17 times their covalent radii and 0.7 Å of both atoms' shortest: Y–O 7.6 per nm² at 2.16–2.30 Å, Mg–Y 5.0 per nm² at 3.12–3.33 Å", "structure": {"cell_A": [[9.167, 0.0, 0.0], [-3.056, 8.643, 0.0], [0.0, 0.0, 44.8]], "symbols": "O Y O O Y Y O O Y O Y O O O Y Y O O O Y O Y O O Y Y O O Y O Y O O O Y Y O O O Y O Y O O Y Y O O Y O Y O O O Y Y O O O Y O Y O O Y Y O O Y O Y O O O Y Y O O O Y O Y O O Y Y O O Y O Y O O O Y Y O O O Y Y Mg Y Mg Y Mg Y Mg Y Mg Y Mg Y Mg Y Mg Y Mg Y Mg Y Mg Y Mg Y Mg Y Mg Y Mg Y Mg Y Mg Y Mg Y Mg Y Mg", "substrate_atoms": 100, "positions_from_the_learned_potential_A": [[0.86, 4.26, 7.04], [4.31, 0.22, 7.23], [3.83, 2.34, 7.11], [6.65, 5.92, 7.26], [1.54, 2.23, 7.41], [4.61, 6.53, 7.44], [2.45, 6.98, 7.3], [-0.66, 1.96, 7.61], [-1.24, 4.17, 7.58], [2.27, 0.02, 7.65], [1.72, 5.35, 8.75], [5.25, 7.83, 8.99], [5.25, 0.82, 9.05], [4.04, 5.23, 9.03], [4.41, 3.0, 9.14], [-1.72, 7.27, 9.06], [6.6, 3.38, 9.28], [2.09, 3.11, 9.33], [-0.47, 5.4, 9.28], [7.48, 1.26, 9.39], [-0.73, 8.54, 10.7], [4.38, 6.63, 10.82], [2.06, 6.44, 10.77], [-0.46, 2.31, 10.96], [-1.51, 4.33, 11.04], [4.58, 0.0, 11.05], [6.59, 6.34, 11.1], [4.05, 2.21, 11.27], [1.74, 2.03, 11.27], [6.85, 0.08, 11.36], [-1.33, 7.42, 12.66], [6.58, 3.24, 12.74], [4.05, 5.59, 12.75], [-0.47, 5.26, 12.82], [1.73, 5.68, 12.9], [7.84, 1.36, 12.9], [2.06, 3.47, 12.98], [0.86, 7.84, 13.06], [0.86, 0.81, 13.07], [4.38, 3.38, 13.14], [3.92, 8.64, 14.45], [7.44, 4.46, 14.53], [-2.33, 6.71, 14.53], [3.78, 1.84, 14.69], [4.58, 6.48, 14.77], [1.53, 2.16, 14.77], [-0.73, 2.48, 14.85], [2.33, 6.25, 15.01], [1.73, 8.5, 15.02], [5.25, 4.33, 15.09], [7.84, 0.94, 16.4], [2.19, 3.52, 16.48], [-0.86, 5.12, 16.49], [0.99, 0.85, 16.56], [-1.73, 7.28, 16.64], [4.38, 2.96, 16.64], [0.47, 7.7, 16.73], [5.12, 7.38, 16.8], [5.64, 1.08, 16.81], [1.33, 5.54, 16.89], [5.38, 4.23, 18.2], [1.33, 2.3, 18.27], [8.17, 2.12, 18.28], [2.58, 6.62, 18.43], [4.58, 0.0, 18.52], [-1.53, 4.32, 18.52], [3.53, 2.02, 18.6], [-2.06, 6.52, 18.75], [4.78, 6.34, 18.76], [0.73, 4.41, 18.83], [4.77, 3.1, 20.12], [0.49, 7.56, 20.27], [1.0, 1.25, 20.25], [5.63, 0.93, 20.35], [7.83, 1.35, 20.33], [1.72, 5.68, 20.37], [5.11, 7.78, 20.5], [6.96, 3.51, 20.55], [3.9, 5.11, 20.59], [-1.73, 7.7, 20.58], [0.87, 4.32, 21.99], [4.4, 0.12, 22.05], [3.8, 2.38, 22.06], [6.83, 6.19, 22.19], [1.54, 2.16, 22.24], [4.56, 6.46, 22.26], [2.33, 6.8, 22.4], [8.46, 1.9, 22.46], [-1.33, 4.18, 22.46], [2.21, 0.02, 22.59], [1.68, 5.26, 23.91], [5.23, 7.71, 24.1], [5.19, 0.8, 24.19], [3.99, 5.2, 24.09], [4.43, 3.03, 24.11], [-1.7, 7.32, 24.02], [6.67, 3.35, 24.18], [2.07, 3.02, 24.33], [-0.57, 5.4, 24.28], [7.41, 1.14, 24.2], [-1.47, 4.41, 37.59], [-1.47, 7.65, 37.76], [0.06, 6.57, 35.07], [6.17, 5.49, 34.97], [-1.47, 4.41, 32.33], [-1.47, 7.65, 32.33], [0.05, 6.58, 29.76], [6.15, 5.49, 29.17], [7.64, 4.31, 25.98], [-1.53, 7.66, 27.21], [1.58, 2.24, 37.59], [1.58, 5.49, 37.76], [3.11, 4.41, 35.07], [0.06, 3.33, 34.97], [1.59, 2.25, 32.33], [1.59, 5.49, 32.33], [3.08, 4.42, 29.74], [0.03, 3.34, 29.25], [1.62, 2.3, 26.32], [1.56, 5.59, 27.21], [4.64, 6.57, 37.59], [7.69, 1.17, 37.76], [0.06, 0.08, 35.07], [3.12, 7.65, 34.97], [4.64, 6.57, 32.33], [7.7, 1.17, 32.33], [0.09, 0.09, 29.81], [3.15, 7.64, 29.23], [4.54, 6.45, 25.85], [7.79, 1.12, 27.29], [4.64, 0.08, 37.59], [4.64, 3.33, 37.76], [6.17, 2.25, 35.07], [3.12, 1.17, 34.97], [4.64, 0.08, 32.33], [4.64, 3.33, 32.33], [6.18, 2.23, 29.77], [3.13, 1.17, 29.3], [4.64, 0.12, 26.24], [4.64, 3.27, 27.32]], "relaxed_positions_A": [[0.86, 4.26, 7.04], [4.31, 0.22, 7.23], [3.83, 2.34, 7.11], [6.65, 5.92, 7.26], [1.54, 2.23, 7.41], [4.61, 6.53, 7.44], [2.45, 6.98, 7.3], [-0.66, 1.96, 7.61], [-1.24, 4.17, 7.58], [2.27, 0.02, 7.65], [1.72, 5.35, 8.75], [5.25, 7.83, 8.99], [5.25, 0.82, 9.05], [4.04, 5.23, 9.03], [4.41, 3.0, 9.14], [-1.72, 7.27, 9.06], [6.6, 3.38, 9.28], [2.09, 3.11, 9.33], [-0.47, 5.4, 9.28], [7.48, 1.26, 9.39], [-0.73, 8.54, 10.7], [4.38, 6.63, 10.82], [2.06, 6.44, 10.77], [-0.46, 2.31, 10.96], [-1.51, 4.33, 11.04], [4.58, 0.0, 11.05], [6.59, 6.34, 11.1], [4.05, 2.21, 11.27], [1.74, 2.03, 11.27], [6.85, 0.08, 11.36], [-1.33, 7.42, 12.66], [6.58, 3.24, 12.74], [4.05, 5.59, 12.75], [-0.47, 5.26, 12.82], [1.73, 5.68, 12.9], [7.84, 1.36, 12.9], [2.06, 3.47, 12.98], [0.86, 7.84, 13.06], [0.86, 0.81, 13.07], [4.38, 3.38, 13.14], [3.92, 8.64, 14.45], [7.44, 4.46, 14.53], [-2.33, 6.71, 14.53], [3.78, 1.84, 14.69], [4.58, 6.48, 14.77], [1.53, 2.16, 14.77], [-0.73, 2.48, 14.85], [2.33, 6.25, 15.01], [1.73, 8.5, 15.02], [5.25, 4.33, 15.09], [7.84, 0.94, 16.4], [2.19, 3.52, 16.48], [-0.86, 5.12, 16.49], [0.99, 0.85, 16.56], [-1.73, 7.28, 16.64], [4.38, 2.96, 16.64], [0.47, 7.7, 16.73], [5.12, 7.38, 16.8], [5.64, 1.08, 16.81], [1.33, 5.54, 16.89], [5.38, 4.23, 18.2], [1.33, 2.3, 18.27], [8.17, 2.12, 18.28], [2.58, 6.62, 18.43], [4.58, 0.0, 18.52], [-1.53, 4.32, 18.52], [3.53, 2.02, 18.6], [-2.06, 6.52, 18.75], [4.78, 6.34, 18.76], [0.73, 4.41, 18.83], [4.78, 3.09, 20.15], [0.48, 7.57, 20.24], [1.01, 1.26, 20.23], [5.63, 0.93, 20.33], [7.84, 1.35, 20.36], [1.72, 5.69, 20.39], [5.11, 7.78, 20.46], [6.97, 3.51, 20.52], [3.9, 5.12, 20.55], [-1.73, 7.71, 20.6], [0.88, 4.31, 21.97], [4.39, 0.14, 22.07], [3.81, 2.38, 22.05], [6.83, 6.18, 22.15], [1.55, 2.16, 22.28], [4.55, 6.46, 22.27], [2.31, 6.8, 22.35], [8.46, 1.89, 22.45], [-1.33, 4.17, 22.46], [2.2, -0.0, 22.57], [1.67, 5.25, 23.91], [5.23, 7.7, 24.04], [5.17, 0.81, 24.17], [3.97, 5.22, 24.04], [4.45, 3.05, 24.12], [-1.71, 7.3, 24.03], [6.68, 3.32, 24.13], [2.08, 3.02, 24.31], [-0.58, 5.39, 24.24], [7.4, 1.12, 24.19], [-1.44, 4.48, 37.66], [-1.44, 7.72, 37.83], [0.09, 6.64, 35.13], [6.21, 5.56, 35.04], [-1.43, 4.48, 32.4], [-1.43, 7.72, 32.4], [0.08, 6.64, 29.82], [6.17, 5.54, 29.15], [7.63, 4.32, 25.97], [-1.52, 7.69, 27.22], [1.62, 2.32, 37.66], [1.62, 5.56, 37.83], [3.15, 4.48, 35.13], [0.1, 3.4, 35.04], [1.62, 2.32, 32.4], [1.62, 5.56, 32.4], [3.11, 4.47, 29.81], [0.04, 3.39, 29.23], [1.63, 2.33, 26.31], [1.56, 5.61, 27.22], [4.68, 6.64, 37.66], [7.73, 1.24, 37.83], [0.09, 0.16, 35.13], [3.15, 7.72, 35.04], [4.68, 6.64, 32.4], [7.74, 1.24, 32.4], [0.12, 0.14, 29.88], [3.17, 7.68, 29.21], [4.54, 6.46, 25.85], [7.78, 1.13, 27.29], [4.68, 0.16, 37.66], [4.68, 3.4, 37.83], [6.21, 2.32, 35.13], [3.15, 1.24, 35.04], [4.68, 0.16, 32.4], [4.68, 3.4, 32.4], [6.21, 2.3, 29.83], [3.15, 1.22, 29.29], [4.64, 0.15, 26.24], [4.65, 3.31, 27.32]], "largest_force_eV_per_A": 0.068}, "notes_on_the_results": {"warnings": ["In the joined cell, through much of the slab of YMg, some distances between neighbours have changed by about 0.4 Å beyond any strain, so it may no longer have the structure that is named."]}, "run_times": ["structure search with the learned potential PET-MAD and D3 (140 atoms): 413 s on 16 vCPUs (AMD EPYC).", "r²SCAN+rVV10 potentials and edges of a bulk crystal in our DFT code (40 atoms): 9 s on 16 vCPUs (AMD EPYC).", "HSE06 band edges of a bulk crystal in our DFT code (40 atoms): 12 s on 60 vCPUs (AMD EPYC).", "r²SCAN+rVV10 relaxation of a slab in our DFT code, 5 runs (40 to 140 atoms): 22 to 683 s each on 16 vCPUs (Intel Xeon).", "r²SCAN+rVV10 single point of a slab in our DFT code, 5 runs (40 to 140 atoms): 41 to 429 s each on 16 vCPUs (Intel Xeon)."]}